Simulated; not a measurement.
{"material": "Pmmn TaNi₃(010) on R3m InSe(0001)", "family": "metals on semiconductors and insulators", "design": {"substrate": "InSe R3m", "film": "TaNi3", "fit": 1}, "method": "One abrupt interface between two stoichiometric slabs in vacuum, at 0 K, with the film strained to the substrate. Indices are on the axes of each space group's standard setting. Each crystal was relaxed beforehand in r²SCAN+rVV10 in VASP. The learned potential PET-MAD ranked its faces and endings, and with D3 chose the arrangement, and but for magnetic metals and some other magnets set the film's thinning and inner displacements and each slab's far face, which DFT holds as they are. r²SCAN+rVV10 in our DFT code (PAW, 480 eV, dipole correction) relaxed up to 6 Å on each side of the interface, and the same atoms of each slab alone, for up to three pairs of endings. The values are those of the pair with the highest work of separation less the cost of its two cuts, which is the potential's less what the bare slabs gain in DFT. Band edges are those of the unstrained bulk crystals in HSE06, plus any spin–orbit shift from r²SCAN in VASP, lined up by the atoms' potentials in each slab's middle, and followed to the interface along any field there.", "check_against_measurements": {"summary": "The barriers were compared with published measurements on 249 pairs, whatever face was measured and with a pair's two barriers related by its measured gap, and were 0.45 eV off for electrons and 0.53 for holes (root mean square), with the largest misses on wide gaps. Their differences between two substrates under one metal beat predicting none, though for electrons only narrowly without the gaps of over 5 eV, but those between two metals on one substrate didn't: they were 0.44 eV off against 0.38, though 70% of those measured at 0.2 eV or more had the right sign. The works were compared with those of 62 pairs, mostly from liquid drops on ceramics or glass and then raised by 28% (the median by which the solid metals' calculated surface energies exceed their liquids' measured surface tensions), and were 0.76 J/m² too high on average, most of all on nitrides, SiC and diamond, and their differences were worse than predicting none (1.04 against 0.54 J/m²). The dipole is unchecked. Where two metals' barriers were calculated to differ by 0.65 eV or more, the measured difference was typically a third of that, so a ranking of metals is the calculation's, and may not hold in real contacts. The 25 electron barriers that were calculated at 0.6 eV or less, with 1.5 eV or more for holes, were 0.5 eV too low on average. About a fifth of the library was added after this comparison: most of its magnets, ordered alloys and semimetals, every crystal of over 24 atoms, and those with Pr, Nd or a noble gas. Eleven electron barriers with those metals, seven of them Cr's, were then 0.77 eV off, or 0.43 without Cr on BN, which was 2.2 eV too low. Three more were stopped unfinished.", "properties": {"electron barrier": {"bar": "missed, with an error in a change of substrate of 0.63 eV, against a bar of 0.40 and 1.31 for predicting no change", "least_change_taken_as_resolved": "0.65 eV"}, "hole barrier": {"bar": "missed, with an error in a change of substrate of 0.80 eV, against a bar of 0.40 and 1.71 for predicting no change", "least_change_taken_as_resolved": "0.8 eV"}}, "failed": {"a barrier's change between two metals on one substrate": "an error of 0.44 eV, against a bar of 0.40 and 0.38 for predicting no change", "work of separation": "an error in a change of 1.04 J/m², against a bar of 0.45 and 0.54 for predicting no change"}}, "known_limit": "Against measurements of liquid metals on crystals with a gap, this method's works of separation did worse than predicting no change. They are those of ideal, clean faces, and can be many times the measured ones, above all on diamond, SiC and nitrides. Our DFT code often warns that a k-mesh, which is shifted off Γ, lacks the crystal's symmetry. For 107 bulk crystals with that warning, the HSE06 gaps were within 0.1 eV of VASP's. Its effect on the slabs is untested.", "warnings": ["Nothing tests how far the two crystals would react in time, or whether this interface could be grown. Other faces, endings or oxygen contents can give very different values."], "substrate": {"formula": "InSe", "space_group": "R3m", "lattice_lengths_A": [4.022, 4.022, 25.297], "face": "(0001)", "cells_in_the_ending": 1, "outer_planes_before_relaxing": "Se, In at 1.3 Å", "on_the_relaxed_bare_face": "each element's outermost atom lies at a depth of 0.0 Å for Se and 1.3 Å for In", "hse06_gap_eV": 1.12, "r2scan_rvv10_gap_without_spin_orbit_coupling_eV": 0.8, "spin_orbit_coupling_included": true, "bare_ionisation_energy_eV": 5.68, "bare_electron_affinity_eV": 4.55}, "film": {"formula": "TaNi3", "space_group": "Pmmn", "lattice_lengths_A": [4.198, 5.043, 4.493], "face": "(010)", "cells_in_the_ending": 1, "outer_planes_before_relaxing": "Ni₂, TaNi at 1.3 Å, Ni₂ at 2.5 Å", "on_the_relaxed_bare_face": "each element's outermost atom lies at a depth of 0.0 Å for Ni and 1.2 Å for Ta", "note": "The lattice lengths are the unstrained crystal's, and the bare levels the strained film's.", "bare_work_function_eV": 4.81}, "fit": "3 cells of TaNi₃(010) on 4 of InSe(0001), with [100] along [1-210], in 56.0 Å² and 108 atoms; the film is strained by +3.4% and −4.2% in the plane and +0.5% along its normal", "values": {"electron_barrier_eV": 0.36, "hole_barrier_eV": 0.76, "work_of_separation_J_per_m2": 1.42, "shortest_distance_across_A": 2.3, "interface_dipole_eV": -0.1}, "standard_errors": {"work_of_separation_J_per_m2": 0.04, "electron_barrier_eV": 0.05, "hole_barrier_eV": 0.05, "interface_dipole_eV": 0.4, "shortest_distance_across_A": 0.03}, "definitions": {"electron_barrier_eV": "The substrate's conduction edge less the Fermi level.", "hole_barrier_eV": "The Fermi level less the substrate's valence edge.", "work_of_separation_J_per_m2": "The energy to part the interface into two relaxed slabs, with the film still strained.", "shortest_distance_across_A": "The shortest distance between an atom of the substrate and one of the film.", "interface_dipole_eV": "How far joining raises the film's levels against the substrate's, from where a common vacuum level puts them.", "standard_errors": "Rough allowances for tied endings, a field in a slab, charge in r²SCAN's bands or a semimetal's gap on the k-mesh. They aren't statistical, and leave out the method's own error."}, "search": ["the learned potential PET-MAD, with D3's dispersion, relaxed 48 placings of 3 pairs of endings, and has a work of separation of 1.48 J/m² for this one", "InSe ends, before relaxing and in one cell of its face, in Se, In at 1.3 Å", "TaNi₃ ends, before relaxing and in one cell of its face, in Ni₂, TaNi at 1.3 Å, Ni₂ at 2.5 Å"], "other_endings": ["in the same DFT with TaNi₃ ending in TaNi, Ni₂ at 1.3 Å, TaNi at 2.5 Å, which ranks 0.08 J/m² behind: electron barrier 0.27 eV, hole barrier 0.86 eV, dipole −0.91 eV and work of separation 1.33 J/m², with a bare work function of 3.91 eV for TaNi₃ and Ni–Se nearest across (its joined cell's furthest atom, of In, moved 2.10 Å; less sure, for a rearranged joined cell)", "in the same DFT with TaNi₃ ending in Ni, TaNi at 1.3 Å, Ni₂ at 2.5 Å (the cut goes through a plane of Ni₂, and leaves it partly filled, with Ni), which ranks 0.13 J/m² behind: electron barrier 0.39 eV, hole barrier 0.74 eV, dipole −0.41 eV and work of separation 1.51 J/m², with a bare work function of 4.53 eV for TaNi₃ and Ni–Se nearest across (its joined cell's furthest atom, of In, moved 2.01 Å; less sure, for a rearranged joined cell)", "another pair of endings ties with the first, in this ranking or in the potential's alone, so its values could have come first"], "bonding": "shortest distance across 2.30 Å (Ni–Se, the film's atom first); contacts within 1.17 times their covalent radii and 0.7 Å of both atoms' shortest: Ni–Se 12.5 per nm² at 2.30–2.44 Å, Ta–Se 1.8 per nm² at 2.63 Å", "structure": {"cell_A": [[4.022, 0.0, 0.0], [0.0, 13.933, 0.0], [0.0, 0.0, 50.4]], "symbols": "Se In In Se Se In In Se Se In In Se Se In In Se Se In In Se Se In In Se Se In In Se Se In In Se Se In In Se Se In In Se Se In In Se Se In In Se Ta Ni Ni Ni Ta Ni Ni Ni Ta Ni Ni Ni Ta Ni Ni Ni Ta Ni Ni Ni Ta Ni Ni Ni Ta Ni Ni Ni Ta Ni Ni Ni Ta Ni Ni Ni Ta Ni Ni Ni Ta Ni Ni Ni Ta Ni Ni Ni Ta Ni Ni Ni Ta Ni Ni Ni Ta Ni Ni Ni", "substrate_atoms": 48, "positions_from_the_learned_potential_A": [[2.02, 3.49, 7.44], [0.0, 2.33, 8.71], [4.02, 2.32, 11.51], [4.02, 0.0, 12.78], [4.02, 2.32, 15.88], [2.01, 1.16, 17.15], [2.01, 1.16, 19.94], [4.02, 2.32, 21.21], [2.01, 1.16, 24.32], [0.0, 0.01, 25.58], [1.95, 3.27, 28.39], [2.06, 1.07, 30.07], [0.0, 6.97, 7.44], [2.02, 5.81, 8.71], [2.01, 5.81, 11.51], [2.01, 3.48, 12.78], [2.01, 5.81, 15.88], [0.0, 4.64, 17.15], [4.02, 4.64, 19.94], [2.01, 5.81, 21.21], [4.02, 4.64, 24.32], [2.01, 3.48, 25.58], [4.02, 6.87, 28.39], [4.0, 4.51, 29.7], [2.02, 10.46, 7.44], [0.0, 9.29, 8.71], [4.02, 9.29, 11.51], [4.02, 6.97, 12.78], [4.02, 9.29, 15.88], [2.01, 8.13, 17.15], [2.01, 8.13, 19.94], [4.02, 9.29, 21.21], [2.01, 8.13, 24.32], [4.01, 6.96, 25.57], [2.01, 10.51, 28.37], [1.97, 8.14, 29.71], [0.0, 0.01, 7.44], [2.02, 12.78, 8.71], [2.01, 12.77, 11.51], [2.01, 10.45, 12.78], [2.01, 12.77, 15.88], [0.0, 11.61, 17.15], [4.02, 11.61, 19.94], [2.01, 12.77, 21.21], [4.02, 11.61, 24.32], [2.0, 10.45, 25.56], [4.0, 0.21, 28.39], [4.0, 11.75, 29.63], [2.97, 0.46, 42.84], [0.96, 11.22, 42.96], [2.97, 12.02, 41.78], [0.96, 13.42, 41.73], [0.96, 11.09, 40.49], [2.97, 0.24, 40.45], [0.96, 13.44, 39.21], [2.97, 12.0, 39.16], [2.97, 0.42, 37.92], [0.96, 11.26, 37.93], [2.98, 12.0, 36.68], [0.96, 13.43, 36.64], [0.97, 11.08, 35.38], [2.97, 0.24, 35.4], [0.97, 13.44, 34.15], [2.99, 12.0, 34.13], [2.98, 0.42, 32.89], [1.01, 11.26, 32.83], [3.06, 11.97, 31.72], [1.04, 13.47, 31.63], [2.97, 5.11, 42.84], [0.96, 1.93, 42.96], [2.97, 2.73, 41.78], [0.96, 4.14, 41.73], [0.96, 1.8, 40.49], [2.97, 4.88, 40.45], [0.96, 4.15, 39.21], [2.97, 2.71, 39.16], [2.97, 5.07, 37.92], [0.96, 1.98, 37.93], [2.97, 2.7, 36.67], [0.96, 4.14, 36.65], [0.96, 1.78, 35.37], [2.97, 4.87, 35.41], [0.96, 4.12, 34.2], [2.97, 2.71, 34.08], [2.94, 5.09, 32.93], [0.95, 1.96, 32.82], [2.93, 2.7, 31.62], [0.89, 4.21, 31.78], [2.97, 9.75, 42.84], [0.96, 6.57, 42.96], [2.97, 7.37, 41.78], [0.96, 8.78, 41.73], [0.96, 6.44, 40.49], [2.97, 9.53, 40.45], [0.96, 8.8, 39.21], [2.97, 7.36, 39.16], [2.97, 9.71, 37.92], [0.96, 6.62, 37.93], [2.97, 7.35, 36.68], [0.96, 8.78, 36.65], [0.96, 6.42, 35.38], [2.98, 9.53, 35.42], [0.97, 8.79, 34.2], [2.97, 7.35, 34.13], [3.0, 9.71, 32.95], [0.94, 6.64, 32.83], [2.97, 7.42, 31.71], [0.99, 8.88, 31.74]], "relaxed_positions_A": [[2.02, 3.49, 7.44], [0.0, 2.33, 8.71], [4.02, 2.32, 11.51], [4.02, 0.0, 12.78], [4.02, 2.32, 15.88], [2.01, 1.16, 17.15], [2.01, 1.16, 19.94], [4.02, 2.32, 21.21], [2.01, 1.16, 24.32], [-0.03, 0.0, 25.58], [1.56, 3.0, 28.39], [2.71, 0.96, 30.44], [0.0, 6.97, 7.44], [2.02, 5.81, 8.71], [2.01, 5.81, 11.51], [2.01, 3.48, 12.78], [2.01, 5.81, 15.88], [0.0, 4.64, 17.15], [4.02, 4.64, 19.94], [2.01, 5.81, 21.21], [4.02, 4.64, 24.32], [2.03, 3.51, 25.63], [4.18, 6.77, 28.47], [3.73, 4.43, 29.87], [2.02, 10.46, 7.44], [0.0, 9.29, 8.71], [4.02, 9.29, 11.51], [4.02, 6.97, 12.78], [4.02, 9.29, 15.88], [2.01, 8.13, 17.15], [2.01, 8.13, 19.94], [4.02, 9.29, 21.21], [2.01, 8.13, 24.32], [4.02, 6.94, 25.59], [2.31, 10.56, 28.35], [2.16, 8.21, 29.7], [0.0, 0.01, 7.44], [2.02, 12.78, 8.71], [2.01, 12.77, 11.51], [2.01, 10.45, 12.78], [2.01, 12.77, 15.88], [0.0, 11.61, 17.15], [4.02, 11.61, 19.94], [2.01, 12.77, 21.21], [4.02, 11.61, 24.32], [2.01, 10.46, 25.56], [4.34, 0.39, 28.34], [4.32, 11.84, 29.57], [3.35, 0.56, 42.88], [1.34, 11.32, 43.0], [3.35, 12.12, 41.82], [1.34, 13.52, 41.77], [1.34, 11.19, 40.53], [3.35, 0.34, 40.5], [1.34, 13.54, 39.25], [3.35, 12.1, 39.21], [3.35, 0.52, 37.97], [1.34, 11.36, 37.97], [3.36, 12.08, 36.71], [1.35, 13.53, 36.7], [1.35, 11.17, 35.41], [3.35, 0.33, 35.45], [1.35, 13.51, 34.2], [3.37, 12.08, 34.15], [3.36, 0.53, 32.96], [1.38, 11.35, 32.85], [3.42, 12.02, 31.72], [1.38, 13.5, 31.7], [3.35, 5.2, 42.88], [1.34, 2.03, 43.0], [3.35, 2.83, 41.82], [1.34, 4.23, 41.77], [1.34, 1.9, 40.53], [3.35, 4.98, 40.5], [1.34, 4.25, 39.25], [3.35, 2.81, 39.21], [3.35, 5.16, 37.97], [1.34, 2.07, 37.97], [3.36, 2.8, 36.71], [1.35, 4.24, 36.69], [1.34, 1.87, 35.41], [3.35, 4.97, 35.44], [1.33, 4.23, 34.21], [3.35, 2.8, 34.16], [3.32, 5.18, 32.94], [1.32, 2.11, 32.87], [3.31, 2.87, 31.7], [1.25, 4.41, 31.71], [3.35, 9.85, 42.88], [1.34, 6.67, 43.0], [3.35, 7.47, 41.82], [1.34, 8.88, 41.77], [1.34, 6.54, 40.53], [3.35, 9.62, 40.5], [1.34, 8.89, 39.25], [3.35, 7.45, 39.21], [3.35, 9.81, 37.97], [1.34, 6.72, 37.97], [3.35, 7.44, 36.7], [1.34, 8.89, 36.7], [1.34, 6.51, 35.4], [3.36, 9.62, 35.45], [1.34, 8.87, 34.24], [3.35, 7.45, 34.16], [3.37, 9.8, 32.95], [1.31, 6.74, 32.84], [3.32, 7.49, 31.7], [1.36, 8.94, 31.77]], "largest_force_eV_per_A": 0.07}, "run_times": ["structure search with the learned potential PET-MAD and D3 (108 atoms): 166 s on 16 vCPUs (AMD EPYC).", "r²SCAN+rVV10 potentials and edges of a bulk crystal in our DFT code (4 atoms): 8 s on 16 vCPUs (Intel Xeon).", "HSE06 band edges of a bulk crystal in our DFT code (4 atoms): 13 s on 16 vCPUs (AMD EPYC).", "r²SCAN+rVV10 relaxation of a slab in our DFT code, 7 runs (48 to 108 atoms): 50 to 1,894 s each on 16 vCPUs (Intel Xeon).", "r²SCAN+rVV10 single point of a slab in our DFT code, 7 runs (48 to 108 atoms): 39 to 520 s each on 16 vCPUs (AMD EPYC, Intel Xeon)."]}